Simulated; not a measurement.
{"reaction": "HfI4 + HCl → HfClI3 + HI", "what": "Protolysis in the gas: the Cl of HCl takes the place of I on Hf, and that leaves with its H.", "about": "One reaction of two uncharged molecules in the gas. The first is a precursor for atomic layer or chemical vapour deposition, a fragment of one or the product of its earlier exchanges, and the other a co-reactant, etchant, by-product or radical that it may meet. Such reactions run where doses overlap, and are only analogues of those on a surface. The reaction was listed by rule, so the same pair may react faster in another way, and its molecules may never have been made. Each is taken as a monomer, though some, such as BH3 and many of Al's, dimerise. Formulas show which atoms are joined, and no multiple bonds.", "method": {"program": "PySCF 2.15.1, in Gaussian basis sets with density fitting. Elements beyond Kr have scalar-relativistic core potentials, and lighter ones no relativity.", "search": "The learned potential OrbMol-v2 searched each molecule's shapes, conformers and spins. It sought the path from random guesses with the bonds half made, and by drawing the free molecules together, and followed each saddle down on both sides. Isomers of one complex are taken to interconvert freely.", "structures": "The lowest few forms of each molecule and the lowest path's saddles were relaxed in ωB97X-D3(BJ), in def2-TZVP with def2-SVP on C and H. So were that path's intermediates, and the reactants' complex and the deepest one where the potential binds them by over 34 kJ/mol, in one whole spin. That functional also gave the harmonic vibrations (by finite differences), the dipoles, the Mayer bond orders and the Hirshfeld charges, whose free atoms are spherical, spin-restricted Hartree–Fock ones.", "energies": "Single points on those structures in def2-TZVPD, with no counterpoise correction. ωB97M-V is the main method, and each molecule has the spin that is lowest in it. Open shells are unrestricted, and so is a singlet saddle, pair's complex or molecule with a partly filled d shell, where ωB97X-D3(BJ) finds that lower. Those states were tested for stability only in that functional, from which the others start. The d⁰ molecules of Cr, Ru and Os were tested too, unless a doubt says otherwise, but are taken as open shells only where all four functionals prefer that by 8 kJ/mol or more, since exact exchange favours it. Other singlet molecules are restricted and untested. r²SCAN has no exact exchange, and usually puts barriers too low. Spin–orbit coupling is left out, but for the levels of free O, OH and halogen atoms, which are from separate first-order PBE0 runs in our DFT code.", "CCSD(T)": "On restricted Hartree–Fock orbitals with a frozen core, in def2-TZVPP, plus MP2's change on going to def2-QZVPP. It isn't extrapolated to a complete basis. Transition metals' outer s and p shells, and the d shells of Ga to Br and In to I, are correlated in these valence bases with no counterpoise correction, which overbinds their saddles and complexes (by up to 26 kJ/mol, or 39%, in a few tests in MP2).", "thermal_terms": "Ideal gases at 1 bar, of rigid rotors with unscaled harmonic vibrations, each in one conformer. The entropy of modes under about 100 cm⁻¹ is damped by Grimme's formula. All the methods share these terms.", "rates": "Transition-state theory from the free reactants over each saddle, with Eckart's tunnelling. That is in series with their meeting, as hard spheres 5 Å across, and with the products' parting, by detailed balance with such a meeting (or for a single product, with its falling apart at kT/h). They're forward rates, in the limit of high pressure, with any complex in a steady state. An error of 10 kJ/mol changes one eightfold at 300 °C. The shared entropies' error can be tenfold too, and isn't in the spread."}, "known_errors": ["Against measurements on small molecules, ωB97M-V missed three of our five marks. Its reaction enthalpies are off by 7 kJ/mol on average (8%) in 27 cases with no transition metal, which passed, and by 20 (24%) in 14 with one, which missed. Its 16 rates of abstraction are off threefold on average, which passed. Its 12 other rates are off twentyfold, and their changes between like cases by 106%, which missed. The worst are its only two of transition metals: Ti(NMe2)4 with NH3 is ten million times too slow, for no known reason, and Fe(CO)4 with H2, which changes spin, 20,000 times too fast. Its 20 activation energies are off by 7 kJ/mol (42%), which missed. In that order CCSD(T), which lacks that Ti case, is off by 6%, 16%, elevenfold, eightfold and 21%. Four more cases have no calculated rate. Nearly all the rates are of silanes and germanes, and none is of Mo, W, Ru, Rh or Ir, nor of an exchange between centres, a silylation, an addition to an oxo or a transfer of O.", "In 47 random cases with a rate, most of them small, a separate search from other random starts gave one over ten times higher in 1 (2%), by 300,000 times, and over ten times lower in 2.", "DFT refines only the potential's lowest saddle for a stage, unless that fails. "], "molecules": {"HfI4": {"spin": "singlet", "reacting_bonds": ["Hf–I 2.64 Å, order 1.26"], "charges_e": ["Hf +0.39"], "dipole_D": 0.0, "symmetry_number": 12}, "HCl": {"spin": "singlet", "reacting_bonds": ["H–Cl 1.28 Å, order 0.99"], "dipole_D": 1.26, "symmetry_number": 1}, "HfClI3": {"spin": "singlet", "reacting_bonds": ["Hf–Cl 2.31 Å, order 1.20"], "charges_e": ["Hf +0.45"], "dipole_D": 0.43, "symmetry_number": 3}, "HI": {"spin": "singlet", "reacting_bonds": ["H–I 1.61 Å, order 0.99"], "dipole_D": 0.51, "symmetry_number": 1}}, "reaction_enthalpy_at_298_K_kJ_mol": {"ωB97M-V": -18.5, "PW6B95-D3(BJ)": -12.7, "PBE0-D3(BJ)": -12.2, "r²SCAN-D4": -18.0, "CCSD(T)": -9.9, "range": "8.6 kJ/mol, 60% of their mean size", "signs": "agree"}, "of_which_zero_point_kJ_mol": -2.1, "reaction_entropy_at_298_K_J_mol_K": 18.4, "ωB97M-V_reaction_free_energy_at_1_bar_kJ_mol": {"100 °C": -25.6, "200 °C": -27.7, "300 °C": -29.9, "400 °C": -32.1}, "paths": [{"whole_spin": "singlet", "tries": 192, "path": "The lowest found. A lower one may exist.", "stages": [{"saddle_between": "the reactants' complex and the products' complex, by descents in DFT", "imaginary_mode_cm-1": "458i", "enthalpy_over_the_free_reactants_at_298_K_kJ_mol": {"ωB97M-V": 27.3, "PW6B95-D3(BJ)": 19.8, "PBE0-D3(BJ)": 12.1, "r²SCAN-D4": 10.6, "CCSD(T)": 26.9, "range": "16.7 kJ/mol, 86% of their mean size", "signs": "agree"}, "of_which_zero_point_kJ_mol": -5.3, "entropy_at_298_K_J_mol_K": -127.4, "parting": ["Hf–I 2.93 Å, order 0.60", "H–Cl 1.59 Å, order 0.40"], "forming": ["Hf–Cl 2.53 Å, order 0.67", "H–I 1.84 Å, order 0.52"], "charge_on_the_first_reactants_atoms_e": 0.0, "structure_Å": "Hf 0.00 0.00 0.00; I -2.27 -1.34 -0.25; I -1.46 2.53 0.06; I 0.67 0.24 2.55; I 1.71 -1.91 -0.73; Cl 1.03 1.43 -1.82; H -0.10 2.33 -1.17"}]}], "rates": {"°C": [100, 200, 300, 400], "log10_rate_constant_cm3_per_molecule_and_s": {"ωB97M-V": [-16.8, -15.9, -15.2, -14.7], "PW6B95-D3(BJ)": [-15.8, -15.1, -14.5, -14.1], "PBE0-D3(BJ)": [-14.7, -14.2, -13.8, -13.5], "r²SCAN-D4": [-14.5, -14.0, -13.7, -13.4], "CCSD(T)": [-16.8, -15.8, -15.2, -14.7], "range": [2.3, 1.9, 1.5, 1.3]}, "ωB97M-V_log10_chance_per_collision": [-7.4, -6.5, -5.9, -5.4], "ωB97M-V_limited_at_300_°C_by": "a saddle", "ωB97M-V_tunnelling_factor_at_the_highest_saddle": [1.2, 1.1, 1.1, 1.0]}, "run_times": ["search over shapes, conformers and spins, with the learned potential OrbMol-v2, 4 runs (2 to 5 atoms): 7 to 14 s each on 4 vCPUs (AMD EPYC, Intel Xeon).", "ωB97X-D3(BJ) relaxations and vibrations, and single points in four functionals, in PySCF, 2 runs (5 atoms): 308 to 312 s each on 8 vCPUs (AMD EPYC).", "ωB97X-D3(BJ) relaxations and vibrations, and single points in four functionals, in PySCF, 2 runs (2 atoms): 8 to 11 s each on 4 vCPUs (AMD EPYC).", "search for a reaction's path, with the learned potential OrbMol-v2, 2 runs (7 atoms): 152 to 199 s each on 16 vCPUs (AMD EPYC).", "ωB97X-D3(BJ) saddle search and vibrations, and single points in four functionals, in PySCF (7 atoms): 2,811 s on 8 vCPUs (AMD EPYC).", "CCSD(T) in a triple-zeta basis, and MP2 in that and a quadruple-zeta one, in PySCF (7 atoms): 2,451 s on 32 vCPUs (Intel Xeon).", "CCSD(T) in a triple-zeta basis, and MP2 in that and a quadruple-zeta one, in PySCF, 2 runs (5 atoms): 960 to 1,367 s each on 16 vCPUs (AMD EPYC).", "CCSD(T) in a triple-zeta basis, and MP2 in that and a quadruple-zeta one, in PySCF, 2 runs (2 atoms): 4 to 5 s each on 4 vCPUs (AMD EPYC)."]}